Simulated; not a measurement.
{"material": "Pm-3n V₃Sb(111) on Fm-3m HfO₂(111)", "family": "metals on semiconductors and insulators", "design": {"substrate": "HfO2 Fm-3m", "film": "V3Sb", "fit": 1}, "method": "One abrupt interface between two stoichiometric slabs in vacuum, at 0 K, with the film strained to the substrate. Indices are on the axes of each space group's standard setting. Each crystal was relaxed beforehand in r²SCAN+rVV10 in VASP. The learned potential PET-MAD ranked its faces and endings, and with D3 chose the arrangement, and but for magnetic metals and some other magnets set the film's thinning and inner displacements and each slab's far face, which DFT holds as they are. r²SCAN+rVV10 in our DFT code (PAW, 480 eV, dipole correction) relaxed up to 6 Å on each side of the interface, and the same atoms of each slab alone, for up to three pairs of endings. The values are those of the pair with the highest work of separation less the cost of its two cuts, which is the potential's less what the bare slabs gain in DFT. Band edges are those of the unstrained bulk crystals in HSE06, plus any spin–orbit shift from r²SCAN in VASP, lined up by the atoms' potentials in each slab's middle, and followed to the interface along any field there.", "check_against_measurements": {"summary": "The barriers were compared with published measurements on 249 pairs, whatever face was measured and with a pair's two barriers related by its measured gap, and were 0.45 eV off for electrons and 0.53 for holes (root mean square), with the largest misses on wide gaps. Their differences between two substrates under one metal beat predicting none, though for electrons only narrowly without the gaps of over 5 eV, but those between two metals on one substrate didn't: they were 0.44 eV off against 0.38, though 70% of those measured at 0.2 eV or more had the right sign. The works were compared with those of 62 pairs, mostly from liquid drops on ceramics or glass and then raised by 28% (the median by which the solid metals' calculated surface energies exceed their liquids' measured surface tensions), and were 0.76 J/m² too high on average, most of all on nitrides, SiC and diamond, and their differences were worse than predicting none (1.04 against 0.54 J/m²). The dipole is unchecked. Where two metals' barriers were calculated to differ by 0.65 eV or more, the measured difference was typically a third of that, so a ranking of metals is the calculation's, and may not hold in real contacts. The 25 electron barriers that were calculated at 0.6 eV or less, with 1.5 eV or more for holes, were 0.5 eV too low on average. About a fifth of the library was added after this comparison: most of its magnets, ordered alloys and semimetals, every crystal of over 24 atoms, and those with Pr, Nd or a noble gas. Eleven electron barriers with those metals, seven of them Cr's, were then 0.77 eV off, or 0.43 without Cr on BN, which was 2.2 eV too low. Three more were stopped unfinished.", "properties": {"electron barrier": {"bar": "missed, with an error in a change of substrate of 0.63 eV, against a bar of 0.40 and 1.31 for predicting no change", "least_change_taken_as_resolved": "0.65 eV"}, "hole barrier": {"bar": "missed, with an error in a change of substrate of 0.80 eV, against a bar of 0.40 and 1.71 for predicting no change", "least_change_taken_as_resolved": "0.8 eV"}}, "failed": {"a barrier's change between two metals on one substrate": "an error of 0.44 eV, against a bar of 0.40 and 0.38 for predicting no change", "work of separation": "an error in a change of 1.04 J/m², against a bar of 0.45 and 0.54 for predicting no change"}}, "known_limit": "Against measurements of liquid metals on crystals with a gap, this method's works of separation did worse than predicting no change. They are those of ideal, clean faces, and can be many times the measured ones, above all on diamond, SiC and nitrides. Our DFT code often warns that a k-mesh, which is shifted off Γ, lacks the crystal's symmetry. For 107 bulk crystals with that warning, the HSE06 gaps were within 0.1 eV of VASP's. Its effect on the slabs is untested.", "warnings": ["Nothing tests how far the two crystals would react in time, or whether this interface could be grown. Other faces, endings or oxygen contents can give very different values."], "substrate": {"formula": "HfO2", "space_group": "Fm-3m", "lattice_lengths_A": [5.038, 5.038, 5.038], "face": "(111)", "cells_in_the_ending": 1, "outer_planes_before_relaxing": "O, Hf at 0.7 Å, O at 1.5 Å, O at 2.9 Å", "on_the_relaxed_bare_face": "each element's outermost atom lies at a depth of 0.0 Å for O and 0.8 Å for Hf", "hse06_gap_eV": 5.43, "r2scan_rvv10_gap_without_spin_orbit_coupling_eV": 4.29, "spin_orbit_coupling_included": true, "bare_ionisation_energy_eV": 7.87, "bare_electron_affinity_eV": 2.44}, "film": {"formula": "V3Sb", "space_group": "Pm-3n", "lattice_lengths_A": [4.899, 4.899, 4.899], "face": "(111)", "cells_in_the_ending": 1, "outer_planes_before_relaxing": "V₃, Sb at 0.7 Å, V₃ at 1.4 Å, Sb at 2.1 Å", "on_the_relaxed_bare_face": "each element's outermost atom lies at a depth of 0.0 Å for V and 0.3 Å for Sb", "note": "The lattice lengths are the unstrained crystal's, and the bare levels the strained film's.", "bare_work_function_eV": 3.88}, "fit": "1 cell of V₃Sb(111) on 4 of HfO₂(111), with [01-1] along [10-1], in 44.0 Å² and 120 atoms; the film is strained by +2.8% and +2.8% in the plane and −2.1% along its normal", "values": {"electron_barrier_eV": 1.32, "hole_barrier_eV": 4.11, "work_of_separation_J_per_m2": 1.93, "shortest_distance_across_A": 1.97, "interface_dipole_eV": 0.12}, "standard_errors": {}, "definitions": {"electron_barrier_eV": "The substrate's conduction edge less the Fermi level.", "hole_barrier_eV": "The Fermi level less the substrate's valence edge.", "work_of_separation_J_per_m2": "The energy to part the interface into two relaxed slabs, with the film still strained.", "shortest_distance_across_A": "The shortest distance between an atom of the substrate and one of the film.", "interface_dipole_eV": "How far joining raises the film's levels against the substrate's, from where a common vacuum level puts them."}, "search": ["the learned potential PET-MAD, with D3's dispersion, relaxed 32 placings of 2 pairs of endings, and has a work of separation of 2.33 J/m² for this one", "HfO₂ ends, before relaxing and in one cell of its face, in O, Hf at 0.7 Å, O at 1.5 Å, O at 2.9 Å", "V₃Sb ends, before relaxing and in one cell of its face, in V₃, Sb at 0.7 Å, V₃ at 1.4 Å, Sb at 2.1 Å"], "other_endings": ["in the same DFT with V₃Sb ending in Sb, V₃ at 0.7 Å, Sb at 1.4 Å, V₃ at 2.1 Å, which ranks 0.42 J/m² behind: electron barrier 1.93 eV, hole barrier 3.51 eV, dipole +0.03 eV and work of separation 1.47 J/m², with a bare work function of 4.39 eV for V₃Sb and V–O nearest across (its joined cell's furthest atom, of O, moved 1.11 Å)"], "bonding": "shortest distance across 1.97 Å (V–O, the film's atom first); contacts within 1.17 times their covalent radii and 0.7 Å of both atoms' shortest: V–O 6.8 per nm² at 1.97–1.98 Å", "structure": {"cell_A": [[7.125, 0.0, 0.0], [-3.562, 6.17, 0.0], [0.0, 0.0, 46.08]], "symbols": "O Hf O O Hf O O Hf O O Hf O O Hf O O Hf O O Hf O O Hf O O Hf O O Hf O O Hf O O Hf O O Hf O O Hf O O Hf O O Hf O O Hf O O Hf O O Hf O O Hf O O Hf O O Hf O O Hf O O Hf O O Hf O O Hf O O Hf O O Hf O Sb V V V Sb V V V Sb V V V Sb V V V Sb V V V Sb V V V Sb V V V Sb V V V Sb V V V", "substrate_atoms": 84, "positions_from_the_learned_potential_A": [[0.0, 2.06, 6.68], [3.56, 6.16, 7.48], [1.78, 1.03, 8.21], [3.56, 6.17, 9.61], [1.78, 1.03, 10.36], [-0.0, 2.06, 11.08], [1.78, 1.03, 12.55], [0.0, 2.06, 13.28], [-0.0, 0.0, 14.01], [0.0, 2.06, 15.46], [-0.0, 0.0, 16.19], [1.78, 1.03, 16.91], [-0.0, 0.0, 18.37], [1.78, 1.03, 19.1], [0.0, 2.06, 19.82], [1.78, 0.99, 21.33], [0.0, 2.06, 21.96], [7.08, 0.04, 22.81], [0.05, 2.11, 24.24], [7.09, 0.02, 24.87], [1.69, 0.96, 25.81], [-1.78, 5.14, 6.68], [5.34, 3.08, 7.48], [0.0, 4.11, 8.21], [5.34, 3.08, 9.61], [-0.01, 4.11, 10.36], [-1.78, 5.14, 11.08], [-0.0, 4.11, 12.55], [-1.78, 5.14, 13.28], [-1.78, 3.09, 14.01], [-1.78, 5.14, 15.46], [-1.78, 3.09, 16.19], [-0.0, 4.11, 16.91], [-1.78, 3.09, 18.37], [-0.0, 4.11, 19.1], [-1.78, 5.14, 19.82], [-0.04, 4.13, 21.33], [-1.78, 5.14, 21.99], [5.33, 3.03, 22.81], [-1.78, 5.15, 24.19], [5.35, 3.05, 24.87], [-0.01, 4.23, 25.81], [3.56, 2.06, 6.68], [-0.0, 6.16, 7.48], [5.34, 1.03, 8.21], [0.0, 6.17, 9.61], [5.34, 1.03, 10.36], [3.56, 2.06, 11.08], [5.34, 1.03, 12.55], [3.56, 2.06, 13.28], [3.56, 0.0, 14.01], [3.56, 2.06, 15.46], [3.56, 0.0, 16.19], [5.34, 1.03, 16.91], [3.56, 0.0, 18.37], [5.34, 1.03, 19.1], [3.56, 2.06, 19.82], [5.35, 1.03, 21.28], [3.55, 2.06, 21.96], [3.62, 0.02, 22.81], [3.49, 2.08, 24.25], [3.59, 0.03, 24.88], [5.35, 1.03, 25.59], [1.78, 5.14, 6.68], [1.78, 3.08, 7.48], [3.56, 4.11, 8.21], [1.78, 3.08, 9.61], [3.56, 4.11, 10.36], [1.78, 5.14, 11.08], [3.56, 4.11, 12.55], [1.78, 5.14, 13.28], [1.78, 3.09, 14.01], [1.78, 5.14, 15.46], [1.78, 3.09, 16.19], [3.56, 4.11, 16.91], [1.78, 3.09, 18.37], [3.56, 4.11, 19.1], [1.78, 5.14, 19.82], [3.6, 4.14, 21.33], [1.78, 5.14, 21.96], [1.78, 3.09, 22.68], [1.8, 5.07, 24.24], [1.78, 3.09, 24.91], [3.67, 4.07, 25.81], [5.34, 1.02, 39.4], [-0.03, 5.15, 38.42], [0.9, 0.48, 38.43], [4.49, 3.62, 38.43], [1.79, 3.08, 38.11], [3.52, 0.94, 37.3], [2.78, 5.66, 37.3], [-0.95, 2.66, 37.3], [-1.78, 5.14, 36.42], [3.58, 3.09, 35.95], [0.88, 4.64, 35.95], [0.89, 1.53, 35.95], [5.35, 1.03, 35.22], [3.5, 5.14, 34.48], [-0.85, 3.54, 34.48], [2.71, 0.58, 34.49], [1.79, 3.09, 33.84], [0.04, 1.03, 33.14], [4.44, 2.6, 33.15], [0.88, 5.63, 33.15], [-1.78, 5.14, 32.44], [-0.06, 3.09, 31.8], [2.71, 1.49, 31.8], [2.71, 4.69, 31.79], [5.35, 1.03, 31.08], [0.06, 5.16, 30.38], [0.85, 0.56, 30.37], [4.44, 3.54, 30.38], [1.78, 3.09, 29.85], [3.58, 1.17, 28.99], [2.54, 5.59, 29.0], [-0.77, 2.5, 28.99], [-1.78, 5.14, 28.41], [3.17, 3.56, 27.59], [0.67, 4.05, 27.59], [1.51, 1.65, 27.59]], "relaxed_positions_A": [[0.0, 2.06, 6.68], [3.56, 6.16, 7.48], [1.78, 1.03, 8.21], [3.56, 6.17, 9.61], [1.78, 1.03, 10.36], [-0.0, 2.06, 11.08], [1.78, 1.03, 12.55], [0.0, 2.06, 13.28], [0.0, 0.0, 14.01], [0.0, 2.06, 15.46], [0.0, 0.0, 16.19], [1.78, 1.03, 16.91], [0.0, 0.0, 18.37], [1.78, 1.03, 19.1], [0.0, 2.06, 19.82], [1.78, 0.93, 21.32], [0.01, 2.07, 22.02], [7.02, 0.07, 22.84], [0.13, 2.17, 24.23], [7.09, -0.03, 24.91], [1.69, 0.88, 25.82], [-1.78, 5.14, 6.68], [5.34, 3.08, 7.48], [0.0, 4.11, 8.21], [5.34, 3.08, 9.61], [-0.01, 4.11, 10.36], [-1.78, 5.14, 11.08], [0.0, 4.11, 12.55], [-1.78, 5.14, 13.28], [-1.78, 3.09, 14.01], [-1.78, 5.14, 15.46], [-1.78, 3.09, 16.19], [0.0, 4.11, 16.91], [-1.78, 3.09, 18.37], [0.0, 4.11, 19.1], [-1.78, 5.14, 19.82], [-0.09, 4.16, 21.32], [-1.78, 5.14, 22.01], [5.33, 2.96, 22.83], [-1.78, 5.14, 24.11], [5.38, 3.06, 24.91], [-0.09, 4.27, 25.83], [3.56, 2.06, 6.68], [-0.0, 6.16, 7.48], [5.34, 1.03, 8.21], [0.0, 6.17, 9.61], [5.34, 1.03, 10.36], [3.56, 2.06, 11.08], [5.34, 1.03, 12.55], [3.56, 2.06, 13.28], [3.56, 0.0, 14.01], [3.56, 2.06, 15.46], [3.56, 0.0, 16.19], [5.34, 1.03, 16.91], [3.56, 0.0, 18.37], [5.34, 1.03, 19.1], [3.56, 2.06, 19.82], [5.35, 1.03, 21.22], [3.55, 2.06, 22.02], [3.67, 0.06, 22.83], [3.41, 2.12, 24.24], [3.56, 0.04, 24.91], [5.35, 1.03, 25.44], [1.78, 5.14, 6.68], [1.78, 3.08, 7.48], [3.56, 4.11, 8.21], [1.78, 3.08, 9.61], [3.56, 4.11, 10.36], [1.78, 5.14, 11.08], [3.56, 4.11, 12.55], [1.78, 5.14, 13.28], [1.78, 3.09, 14.01], [1.78, 5.14, 15.46], [1.78, 3.09, 16.19], [3.56, 4.11, 16.91], [1.78, 3.09, 18.37], [3.56, 4.11, 19.1], [1.78, 5.14, 19.82], [3.64, 4.17, 21.32], [1.78, 5.13, 22.02], [1.78, 3.08, 22.48], [1.8, 4.97, 24.23], [1.78, 3.09, 25.08], [3.73, 4.12, 25.82], [5.34, 1.01, 39.44], [-0.04, 5.14, 38.47], [0.89, 0.47, 38.47], [4.48, 3.61, 38.48], [1.78, 3.07, 38.16], [3.51, 0.93, 37.34], [2.77, 5.65, 37.35], [-0.95, 2.65, 37.35], [-1.79, 5.13, 36.46], [3.57, 3.08, 36.0], [0.87, 4.63, 36.0], [0.88, 1.52, 35.99], [5.34, 1.02, 35.26], [3.49, 5.13, 34.53], [-0.85, 3.54, 34.53], [2.7, 0.57, 34.53], [1.78, 3.08, 33.88], [0.03, 1.02, 33.19], [4.43, 2.59, 33.19], [0.87, 5.62, 33.19], [-1.78, 5.14, 32.5], [-0.09, 3.08, 31.85], [2.71, 1.47, 31.85], [2.71, 4.69, 31.85], [5.34, 1.02, 31.14], [0.06, 5.15, 30.42], [0.84, 0.56, 30.43], [4.43, 3.53, 30.43], [1.78, 3.08, 29.91], [3.52, 1.13, 29.1], [2.58, 5.56, 29.1], [-0.78, 2.55, 29.1], [-1.79, 5.14, 28.46], [3.16, 3.57, 27.63], [0.65, 4.04, 27.63], [1.53, 1.65, 27.62]], "largest_force_eV_per_A": 0.071}, "run_times": ["structure search with the learned potential PET-MAD and D3 (120 atoms): 322 s on 16 vCPUs (Intel Xeon).", "r²SCAN+rVV10 potentials and edges of a bulk crystal in our DFT code (3 atoms): 7 s on 16 vCPUs (Intel Xeon).", "HSE06 band edges of a bulk crystal in our DFT code (3 atoms): 8 s on 16 vCPUs (Intel Xeon).", "r²SCAN+rVV10 relaxation of a slab in our DFT code, 5 runs (36 to 120 atoms): 156 to 3,526 s each on 16 vCPUs (AMD EPYC, Intel Xeon).", "r²SCAN+rVV10 single point of a slab in our DFT code, 5 runs (36 to 120 atoms): 55 to 577 s each on 16 vCPUs (Intel Xeon)."]}